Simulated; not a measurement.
{"formula": "FrKNaSb", "space_group": "P-3m1", "property": "band gap", "method": {"name": "HSE06, without phonons or spin–orbit coupling, but for the values that name the coupling", "program": "dft", "known_error": "In our tests on 27 semiconductors to which it gave under 1 eV, HSE06 missed the measured gap by 0.2 eV on average."}, "notes": ["The change that spin–orbit coupling makes to the gap is from HSE06 made self-consistent with it.", "In our tests on 16 gaps under 4 eV, HSE06 with the coupling was 0.2 eV narrower than measured on average, and it can be 1 eV narrower in an ionic crystal.", "The remaining notes are on the crystal's structure and ground state.", "Nearly all the compounds of Fr from which the hull is built are copies of like elements' compounds, so a missing competing phase is likelier than usual."], "values": {"band_gap_eV": 0.82, "gap_type": "direct", "valence_top_at": "Γ", "conduction_bottom_at": "Γ", "least_direct_gap_eV": 0.82, "band_gap_with_spin_orbit_eV": 0.63, "least_direct_gap_with_spin_orbit_eV": 0.63}, "structure": {"cell": {"a": 5.657, "c": 12.15}, "sites": [["Fr", "2d", "1/3", "2/3", 0.0997], ["K", "2d", "1/3", "2/3", 0.4214], ["Na", "2c", 0, 0, 0.2868], ["Sb", "2d", "1/3", "2/3", 0.7216]], "relaxed_in": "r²SCAN+rVV10", "starting_structure": "a guess, made by putting other elements into another crystal's structure, with its cell estimated from like compounds, by learned potentials and a fit to DFT's volumes"}, "ground_state": {"method": "r²SCAN+rVV10", "program": "dft", "energy_above_hull_meV_per_atom": 10, "band_gap_eV": 0.64, "band_gap_with_spin_orbit_eV": 0.49, "magnetic_order": "none"}, "run_times": {"this_property": ["HSE06 single point with band energies (8 atoms, 75 k-points, bands at 6 k-points): 31 s on 32 vCPUs (Intel Xeon).", "HSE06 single point (8 atoms, 18 k-points): 12 s on 16 vCPUs (Intel Xeon).", "HSE06+SOC single point (8 atoms, 18 k-points): 1.7 min on 32 vCPUs (Intel Xeon).", "Together these used 73 vCPU-minutes."]}}